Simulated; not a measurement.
{"material": "Pm-3m NiAl(110) on P-3m1 Mg₃Sb₂(10-11)", "family": "metals on semiconductors and insulators", "design": {"substrate": "Mg3Sb2", "film": "NiAl", "fit": 1}, "method": "One abrupt interface between two stoichiometric slabs in vacuum, at 0 K, with the film strained to the substrate. Indices are on the axes of each space group's standard setting. Each crystal was relaxed beforehand in r²SCAN+rVV10 in VASP. The learned potential PET-MAD ranked its faces and endings, and with D3 chose the arrangement, and but for magnetic metals and some other magnets set the film's thinning and inner displacements and each slab's far face, which DFT holds as they are. r²SCAN+rVV10 in our DFT code (PAW, 480 eV, dipole correction) relaxed up to 6 Å on each side of the interface, and the same atoms of each slab alone, for up to three pairs of endings. The values are those of the pair with the highest work of separation less the cost of its two cuts, which is the potential's less what the bare slabs gain in DFT. Band edges are those of the unstrained bulk crystals in HSE06, plus any spin–orbit shift from r²SCAN in VASP, lined up by the atoms' potentials in each slab's middle, and followed to the interface along any field there.", "check_against_measurements": {"summary": "The barriers were compared with published measurements on 249 pairs, whatever face was measured and with a pair's two barriers related by its measured gap, and were 0.45 eV off for electrons and 0.53 for holes (root mean square), with the largest misses on wide gaps. Their differences between two substrates under one metal beat predicting none, though for electrons only narrowly without the gaps of over 5 eV, but those between two metals on one substrate didn't: they were 0.44 eV off against 0.38, though 70% of those measured at 0.2 eV or more had the right sign. The works were compared with those of 62 pairs, mostly from liquid drops on ceramics or glass and then raised by 28% (the median by which the solid metals' calculated surface energies exceed their liquids' measured surface tensions), and were 0.76 J/m² too high on average, most of all on nitrides, SiC and diamond, and their differences were worse than predicting none (1.04 against 0.54 J/m²). The dipole is unchecked. Where two metals' barriers were calculated to differ by 0.65 eV or more, the measured difference was typically a third of that, so a ranking of metals is the calculation's, and may not hold in real contacts. The 25 electron barriers that were calculated at 0.6 eV or less, with 1.5 eV or more for holes, were 0.5 eV too low on average. About a fifth of the library was added after this comparison: most of its magnets, ordered alloys and semimetals, every crystal of over 24 atoms, and those with Pr, Nd or a noble gas. Eleven electron barriers with those metals, seven of them Cr's, were then 0.77 eV off, or 0.43 without Cr on BN, which was 2.2 eV too low. Three more were stopped unfinished.", "properties": {"electron barrier": {"bar": "missed, with an error in a change of substrate of 0.63 eV, against a bar of 0.40 and 1.31 for predicting no change", "least_change_taken_as_resolved": "0.65 eV"}, "hole barrier": {"bar": "missed, with an error in a change of substrate of 0.80 eV, against a bar of 0.40 and 1.71 for predicting no change", "least_change_taken_as_resolved": "0.8 eV"}}, "failed": {"a barrier's change between two metals on one substrate": "an error of 0.44 eV, against a bar of 0.40 and 0.38 for predicting no change", "work of separation": "an error in a change of 1.04 J/m², against a bar of 0.45 and 0.54 for predicting no change"}}, "known_limit": "Against measurements of liquid metals on crystals with a gap, this method's works of separation did worse than predicting no change. They are those of ideal, clean faces, and can be many times the measured ones, above all on diamond, SiC and nitrides.", "warnings": ["Nothing tests how far the two crystals would react in time, or whether this interface could be grown. Other faces, endings or oxygen contents can give very different values."], "caution": "Some of these results are doubtful; see the notes after them.", "substrate": {"formula": "Mg3Sb2", "space_group": "P-3m1", "lattice_lengths_A": [4.559, 4.559, 7.203], "face": "(10-11)", "cells_in_the_ending": 1, "outer_planes_before_relaxing": "Mg, Sb at 0.7 Å, Mg at 1.0 Å, Sb at 1.4 Å", "on_the_relaxed_bare_face": "each element's outermost atom lies at a depth of 0.0 Å for Mg and 0.4 Å for Sb", "hse06_gap_eV": 0.52, "r2scan_rvv10_gap_without_spin_orbit_coupling_eV": 0.54, "spin_orbit_coupling_included": true, "bare_ionisation_energy_eV": 3.74, "bare_electron_affinity_eV": 3.22}, "film": {"formula": "NiAl", "space_group": "Pm-3m", "lattice_lengths_A": [2.857, 2.857, 2.857], "face": "(110)", "cells_in_the_ending": 1, "outer_planes_before_relaxing": "NiAl, NiAl at 2.0 Å", "on_the_relaxed_bare_face": "each element's outermost atom lies at a depth of 0.0 Å for Al and 0.2 Å for Ni", "note": "The lattice lengths are the unstrained crystal's, and the bare levels the strained film's.", "bare_work_function_eV": 4.88}, "fit": "10 cells of NiAl(110) on 3 of Mg₃Sb₂(10-11), with [2-21] along [2-1-1-3], in 112.3 Å² and 225 atoms; the film is strained by −0.4% and −2.3% in the plane and +1.0% along its normal", "values": {"electron_barrier_eV": 0.22, "hole_barrier_eV": 0.29, "work_of_separation_J_per_m2": 1.13, "shortest_distance_across_A": 2.49, "interface_dipole_eV": 1.44}, "standard_errors": {}, "definitions": {"electron_barrier_eV": "The substrate's conduction edge less the Fermi level.", "hole_barrier_eV": "The Fermi level less the substrate's valence edge.", "work_of_separation_J_per_m2": "The energy to part the interface into two relaxed slabs, with the film still strained.", "shortest_distance_across_A": "The shortest distance between an atom of the substrate and one of the film.", "interface_dipole_eV": "How far joining raises the film's levels against the substrate's, from where a common vacuum level puts them."}, "search": ["the learned potential PET-MAD, with D3's dispersion, relaxed 32 placings, and has a work of separation of 1.15 J/m² for this one", "Mg₃Sb₂ ends, before relaxing and in one cell of its face, in Mg, Sb at 0.7 Å, Mg at 1.0 Å, Sb at 1.4 Å", "NiAl ends, before relaxing and in one cell of its face, in NiAl, NiAl at 2.0 Å"], "other_endings": [], "bonding": "shortest distance across 2.49 Å (Ni–Mg, the film's atom first); contacts within 1.17 times their covalent radii and 0.7 Å of both atoms' shortest: Ni–Mg 8.9 per nm² at 2.49–2.92 Å, Ni–Sb 6.2 per nm² at 2.70–2.99 Å, Al–Mg 5.3 per nm² at 2.71–3.00 Å, Al–Sb 2.7 per nm² at 2.76–2.95 Å", "structure": {"cell_A": [[2.28, 8.214, 0.0], [-13.677, 0.0, 0.0], [0.0, 0.0, 48.0]], "symbols": "Mg Sb Mg Sb Mg Mg Sb Mg Sb Mg Mg Sb Mg Sb Mg Mg Sb Mg Sb Mg Mg Sb Mg Sb Mg Mg Sb Mg Sb Mg Mg Sb Mg Sb Mg Mg Sb Mg Sb Mg Mg Sb Mg Sb Mg Mg Sb Mg Sb Mg Mg Sb Mg Sb Mg Mg Sb Mg Sb Mg Mg Sb Mg Sb Mg Mg Sb Mg Sb Mg Mg Sb Mg Sb Mg Mg Sb Mg Sb Mg Mg Sb Mg Sb Mg Mg Sb Mg Sb Mg Mg Sb Mg Sb Mg Mg Sb Mg Sb Mg Mg Sb Mg Sb Mg Ni Al Ni Al Ni Al Ni Al Ni Al Ni Al Ni Al Ni Al Ni Al Ni Al Ni Al Ni Al Ni Al Ni Al Ni Al Ni Al Ni Al Ni Al Ni Al Ni Al Ni Al Ni Al Ni Al Ni Al Ni Al Ni Al Ni Al Ni Al Ni Al Ni Al Ni Al Ni Al Ni Al Ni Al Ni Al Ni Al Ni Al Ni Al Ni Al Ni Al Ni Al Ni Al Ni Al Ni Al Ni Al Ni Al Ni Al Ni Al Ni Al Ni Al Ni Al Ni Al Ni Al Ni Al Ni Al Ni Al Ni Al Ni Al Ni Al Ni Al", "substrate_atoms": 105, "positions_from_the_learned_potential_A": [[-9.12, 1.53, 6.62], [-6.84, 3.07, 6.99], [-9.12, 5.12, 7.68], [-6.84, 7.11, 7.64], [-6.84, 0.37, 8.47], [-6.84, 3.33, 9.82], [-9.12, 4.88, 10.55], [-6.83, 7.0, 10.76], [-6.84, 0.79, 11.26], [-9.12, 2.31, 11.93], [-9.12, 5.25, 13.31], [-6.84, 6.77, 13.98], [-6.84, 0.62, 14.35], [-9.12, 2.69, 14.72], [-6.84, 4.21, 15.39], [-6.84, 7.15, 16.78], [-6.84, 0.45, 17.45], [-9.12, 2.52, 17.81], [-6.84, 4.59, 18.18], [-9.12, 6.1, 18.85], [-6.84, 0.84, 20.24], [-9.12, 2.35, 20.91], [-6.84, 4.42, 21.28], [-9.12, 6.49, 21.64], [-6.84, 8.0, 22.31], [-9.12, 2.73, 23.7], [-6.89, 4.25, 24.37], [-9.12, 6.42, 24.49], [-9.23, 0.15, 25.18], [-6.88, 1.62, 25.66], [-7.0, 4.78, 27.1], [-9.0, 6.49, 28.71], [-6.42, 7.98, 28.32], [-6.87, 2.02, 28.46], [-9.12, 3.57, 28.81], [-4.56, 1.53, 6.62], [-2.28, 3.07, 6.99], [-4.56, 5.12, 7.68], [-2.28, 7.11, 7.64], [-2.28, 0.37, 8.47], [-2.28, 3.33, 9.82], [-4.56, 4.88, 10.55], [-2.28, 7.0, 10.76], [-2.28, 0.79, 11.26], [-4.56, 2.31, 11.93], [-4.56, 5.25, 13.31], [-2.28, 6.77, 13.98], [-2.28, 0.62, 14.35], [-4.56, 2.69, 14.72], [-2.28, 4.21, 15.39], [-2.28, 7.15, 16.78], [-2.28, 0.45, 17.45], [-4.56, 2.52, 17.81], [-2.28, 4.59, 18.18], [-4.56, 6.1, 18.85], [-2.28, 0.84, 20.24], [-4.56, 2.35, 20.91], [-2.28, 4.42, 21.28], [-4.56, 6.49, 21.64], [-2.28, 8.0, 22.31], [-4.56, 2.73, 23.7], [-2.27, 4.14, 24.29], [-4.47, 6.32, 24.62], [-4.6, 0.22, 25.02], [-2.28, 1.45, 25.96], [-2.12, 4.69, 26.94], [-4.55, 5.99, 27.45], [-2.46, 7.03, 29.0], [-2.0, 2.31, 28.83], [-4.6, 3.61, 29.0], [-0.0, 1.53, 6.62], [-11.4, 3.07, 6.99], [-0.0, 5.12, 7.68], [-11.4, 7.11, 7.64], [-11.4, 0.37, 8.47], [-11.4, 3.33, 9.82], [-0.0, 4.88, 10.55], [-11.39, 7.0, 10.76], [-11.4, 0.79, 11.26], [0.0, 2.31, 11.93], [-0.0, 5.25, 13.31], [-11.4, 6.77, 13.98], [-11.4, 0.62, 14.35], [-0.0, 2.69, 14.72], [-11.4, 4.21, 15.39], [-11.4, 7.15, 16.78], [-11.4, 0.45, 17.45], [0.0, 2.52, 17.81], [-11.4, 4.59, 18.18], [0.0, 6.1, 18.85], [-11.4, 0.84, 20.24], [0.0, 2.35, 20.91], [-11.4, 4.42, 21.28], [-0.0, 6.49, 21.64], [-11.4, 8.0, 22.31], [-0.0, 2.73, 23.7], [-11.35, 4.33, 24.46], [-0.07, 6.24, 24.54], [-13.52, 0.24, 25.18], [-11.36, 1.86, 25.96], [-11.31, 5.3, 27.13], [-0.08, 6.75, 27.36], [0.05, 0.18, 28.71], [-11.69, 2.75, 28.76], [-0.07, 4.68, 29.1], [0.11, 2.56, 41.22], [-2.17, 1.74, 41.38], [-1.03, 0.92, 39.23], [-1.03, 3.38, 39.28], [0.11, 2.56, 37.24], [-2.17, 1.74, 37.24], [-1.02, 0.9, 35.18], [-1.02, 3.36, 35.22], [0.12, 2.53, 33.18], [-2.17, 1.73, 33.17], [-1.05, 0.91, 31.11], [-1.06, 3.41, 31.27], [-2.17, 4.21, 41.22], [-4.45, 3.39, 41.38], [-3.31, 2.56, 39.23], [-3.31, 5.02, 39.28], [-2.17, 4.2, 37.24], [-4.45, 3.38, 37.24], [-3.3, 2.55, 35.21], [-3.31, 5.03, 35.24], [-2.18, 4.21, 33.24], [-4.43, 3.39, 33.23], [-3.35, 2.6, 31.14], [-3.31, 5.07, 31.22], [0.11, 7.49, 41.22], [-2.17, 6.67, 41.38], [-1.03, 5.85, 39.23], [-3.31, 0.1, 39.28], [0.11, 7.49, 37.24], [-2.17, 6.67, 37.24], [-1.02, 5.83, 35.24], [-3.31, 0.09, 35.22], [0.11, 7.49, 33.19], [-2.17, 6.67, 33.26], [-1.06, 5.87, 31.25], [-3.32, 0.11, 31.18], [-6.73, 2.56, 41.22], [-9.01, 1.74, 41.38], [-7.87, 0.92, 39.23], [-7.87, 3.38, 39.28], [-6.73, 2.56, 37.24], [-9.01, 1.74, 37.24], [-7.88, 0.94, 35.17], [-7.87, 3.39, 35.22], [-6.72, 2.57, 33.22], [-9.0, 1.72, 33.08], [-7.87, 0.89, 30.79], [-7.81, 3.36, 31.23], [-4.45, 5.85, 41.22], [-6.73, 5.03, 41.38], [-5.59, 4.2, 39.23], [-5.59, 6.67, 39.28], [-4.45, 5.84, 37.24], [-6.73, 5.02, 37.24], [-5.6, 4.23, 35.23], [-5.61, 6.69, 35.23], [-4.47, 5.89, 33.24], [-6.75, 5.06, 33.2], [-5.55, 4.21, 31.34], [-5.55, 6.65, 31.08], [-4.45, 0.92, 41.22], [-6.73, 0.1, 41.38], [-3.31, 7.49, 39.23], [-5.59, 1.74, 39.28], [-4.45, 0.92, 37.24], [-6.73, 0.1, 37.24], [-3.33, 7.5, 35.23], [-5.59, 1.74, 35.23], [-4.46, 0.93, 33.21], [-6.77, 0.13, 33.14], [-3.26, 7.51, 31.31], [-5.58, 1.72, 31.12], [-9.01, 4.21, 41.22], [-11.29, 3.39, 41.38], [-10.15, 2.56, 39.23], [-10.15, 5.02, 39.28], [-9.01, 4.2, 37.24], [-11.29, 3.38, 37.24], [-10.14, 2.56, 35.19], [-10.15, 5.02, 35.21], [-9.02, 4.19, 33.2], [-11.28, 3.35, 33.17], [-10.15, 2.58, 31.07], [-10.16, 5.02, 31.17], [-6.73, 7.49, 41.22], [-9.01, 6.67, 41.38], [-7.87, 5.85, 39.23], [-10.15, 0.1, 39.28], [-6.73, 7.49, 37.24], [-9.01, 6.67, 37.24], [-7.89, 5.85, 35.22], [-10.15, 0.1, 35.2], [-6.75, 7.48, 33.2], [-9.01, 6.65, 33.14], [-7.86, 5.8, 31.1], [-10.11, 0.08, 31.1], [-11.28, 5.85, 41.22], [0.11, 5.03, 41.38], [-12.43, 4.2, 39.23], [1.25, 6.67, 39.28], [-11.29, 5.84, 37.24], [0.11, 5.02, 37.24], [-12.42, 4.19, 35.21], [1.26, 6.66, 35.21], [-11.29, 5.83, 33.17], [0.12, 5.02, 33.21], [-12.45, 4.19, 31.21], [1.22, 6.66, 31.1], [-11.28, 0.92, 41.22], [-13.57, 0.1, 41.38], [-10.15, 7.49, 39.23], [-12.43, 1.74, 39.28], [-11.29, 0.92, 37.24], [-13.57, 0.1, 37.24], [-10.14, 7.48, 35.19], [-12.42, 1.72, 35.2], [-11.26, 0.88, 33.14], [-13.57, 0.07, 33.13], [-10.17, 7.46, 31.08], [-12.45, 1.68, 31.16]], "relaxed_positions_A": [[-9.12, 1.53, 6.62], [-6.84, 3.07, 6.99], [-9.12, 5.12, 7.68], [-6.84, 7.11, 7.64], [-6.84, 0.37, 8.47], [-6.84, 3.33, 9.82], [-9.12, 4.88, 10.55], [-6.83, 7.0, 10.76], [-6.84, 0.79, 11.26], [-9.12, 2.31, 11.93], [-9.12, 5.25, 13.31], [-6.84, 6.77, 13.98], [-6.84, 0.62, 14.35], [-9.12, 2.69, 14.72], [-6.84, 4.21, 15.39], [-6.84, 7.15, 16.78], [-6.84, 0.45, 17.45], [-9.12, 2.52, 17.81], [-6.84, 4.59, 18.18], [-9.12, 6.1, 18.85], [-6.84, 0.84, 20.24], [-9.12, 2.35, 20.91], [-6.84, 4.42, 21.28], [-9.12, 6.49, 21.64], [-6.84, 8.0, 22.31], [-9.12, 2.73, 23.7], [-6.9, 4.24, 24.43], [-9.12, 6.41, 24.51], [-9.22, 0.14, 25.16], [-6.88, 1.59, 25.7], [-6.97, 4.79, 27.18], [-9.0, 6.55, 28.74], [-6.4, 8.0, 28.42], [-6.86, 2.02, 28.51], [-9.11, 3.61, 28.84], [-4.56, 1.53, 6.62], [-2.28, 3.07, 6.99], [-4.56, 5.12, 7.68], [-2.28, 7.11, 7.64], [-2.28, 0.37, 8.47], [-2.28, 3.33, 9.82], [-4.56, 4.88, 10.55], [-2.28, 7.0, 10.76], [-2.28, 0.79, 11.26], [-4.56, 2.31, 11.93], [-4.56, 5.25, 13.31], [-2.28, 6.77, 13.98], [-2.28, 0.62, 14.35], [-4.56, 2.69, 14.72], [-2.28, 4.21, 15.39], [-2.28, 7.15, 16.78], [-2.28, 0.45, 17.45], [-4.56, 2.52, 17.81], [-2.28, 4.59, 18.18], [-4.56, 6.1, 18.85], [-2.28, 0.84, 20.24], [-4.56, 2.35, 20.91], [-2.28, 4.42, 21.28], [-4.56, 6.49, 21.64], [-2.28, 8.0, 22.31], [-4.56, 2.73, 23.7], [-2.27, 4.12, 24.34], [-4.45, 6.32, 24.65], [-4.6, 0.23, 25.0], [-2.27, 1.42, 26.0], [-2.12, 4.69, 26.99], [-4.53, 6.01, 27.5], [-2.43, 7.1, 29.02], [-1.99, 2.3, 28.86], [-4.6, 3.61, 29.04], [-0.0, 1.53, 6.62], [-11.4, 3.07, 6.99], [-0.0, 5.12, 7.68], [-11.4, 7.11, 7.64], [-11.4, 0.37, 8.47], [-11.4, 3.33, 9.82], [-0.0, 4.88, 10.55], [-11.39, 7.0, 10.76], [-11.4, 0.79, 11.26], [0.0, 2.31, 11.93], [0.0, 5.25, 13.31], [-11.4, 6.77, 13.98], [-11.4, 0.62, 14.35], [0.0, 2.69, 14.72], [-11.4, 4.21, 15.39], [-11.4, 7.15, 16.78], [-11.4, 0.45, 17.45], [0.0, 2.52, 17.81], [-11.4, 4.59, 18.18], [0.0, 6.1, 18.85], [-11.4, 0.84, 20.24], [0.0, 2.35, 20.91], [-11.4, 4.42, 21.28], [0.0, 6.49, 21.64], [-11.4, 8.0, 22.31], [0.0, 2.73, 23.7], [-11.36, 4.31, 24.5], [-0.1, 6.25, 24.57], [-13.52, 0.23, 25.13], [-11.36, 1.82, 25.96], [-11.32, 5.29, 27.17], [-0.07, 6.75, 27.38], [0.01, 0.15, 28.75], [-11.67, 2.73, 28.75], [-0.04, 4.67, 29.13], [0.11, 2.56, 41.28], [-2.17, 1.74, 41.43], [-1.03, 0.91, 39.28], [-1.03, 3.38, 39.33], [0.11, 2.56, 37.3], [-2.17, 1.74, 37.29], [-1.02, 0.89, 35.24], [-1.02, 3.36, 35.26], [0.13, 2.52, 33.19], [-2.17, 1.73, 33.21], [-1.04, 0.91, 31.14], [-1.06, 3.4, 31.3], [-2.17, 4.2, 41.28], [-4.45, 3.38, 41.43], [-3.31, 2.56, 39.28], [-3.31, 5.02, 39.33], [-2.17, 4.2, 37.3], [-4.45, 3.38, 37.29], [-3.3, 2.55, 35.26], [-3.32, 5.03, 35.28], [-2.18, 4.21, 33.26], [-4.44, 3.38, 33.26], [-3.34, 2.58, 31.18], [-3.32, 5.07, 31.25], [0.11, 7.49, 41.28], [-2.17, 6.67, 41.43], [-1.03, 5.84, 39.28], [-3.31, 0.09, 39.33], [0.11, 7.49, 37.3], [-2.17, 6.66, 37.29], [-1.03, 5.82, 35.29], [-3.31, 0.09, 35.26], [0.11, 7.48, 33.2], [-2.17, 6.67, 33.29], [-1.06, 5.87, 31.28], [-3.31, 0.11, 31.21], [-6.73, 2.56, 41.28], [-9.01, 1.74, 41.43], [-7.87, 0.91, 39.28], [-7.87, 3.38, 39.33], [-6.73, 2.56, 37.3], [-9.01, 1.74, 37.29], [-7.87, 0.94, 35.23], [-7.87, 3.38, 35.25], [-6.72, 2.57, 33.23], [-9.0, 1.72, 33.1], [-7.86, 0.91, 30.83], [-7.81, 3.37, 31.25], [-4.45, 5.85, 41.28], [-6.73, 5.03, 41.43], [-5.59, 4.2, 39.28], [-5.59, 6.67, 39.33], [-4.45, 5.84, 37.3], [-6.73, 5.02, 37.29], [-5.6, 4.22, 35.28], [-5.6, 6.69, 35.27], [-4.47, 5.89, 33.26], [-6.76, 5.05, 33.22], [-5.55, 4.21, 31.37], [-5.57, 6.65, 31.12], [-4.45, 0.92, 41.28], [-6.73, 0.1, 41.43], [-3.31, 7.49, 39.28], [-5.59, 1.74, 39.33], [-4.45, 0.91, 37.3], [-6.73, 0.09, 37.29], [-3.34, 7.49, 35.26], [-5.59, 1.74, 35.26], [-4.46, 0.93, 33.22], [-6.78, 0.13, 33.16], [-3.27, 7.49, 31.33], [-5.59, 1.72, 31.15], [-9.01, 4.2, 41.28], [-11.29, 3.38, 41.43], [-10.15, 2.56, 39.28], [-10.15, 5.02, 39.33], [-9.01, 4.2, 37.3], [-11.29, 3.38, 37.29], [-10.14, 2.56, 35.24], [-10.15, 5.02, 35.24], [-9.02, 4.19, 33.23], [-11.27, 3.34, 33.2], [-10.16, 2.57, 31.06], [-10.17, 5.0, 31.19], [-6.73, 7.49, 41.28], [-9.01, 6.67, 41.43], [-7.87, 5.84, 39.28], [-10.15, 0.09, 39.33], [-6.73, 7.49, 37.3], [-9.01, 6.66, 37.29], [-7.88, 5.85, 35.29], [-10.15, 0.11, 35.25], [-6.76, 7.48, 33.25], [-9.01, 6.65, 33.17], [-7.9, 5.8, 31.12], [-10.1, 0.07, 31.14], [-11.29, 5.85, 41.28], [0.11, 5.03, 41.43], [-12.43, 4.2, 39.28], [1.25, 6.67, 39.33], [-11.29, 5.84, 37.3], [0.11, 5.02, 37.29], [-12.42, 4.19, 35.26], [1.25, 6.66, 35.25], [-11.29, 5.82, 33.18], [0.11, 5.02, 33.24], [-12.44, 4.18, 31.25], [1.22, 6.65, 31.13], [-11.29, 0.92, 41.28], [-13.57, 0.1, 41.43], [-10.15, 7.49, 39.28], [-12.43, 1.74, 39.33], [-11.29, 0.91, 37.3], [-13.57, 0.09, 37.29], [-10.15, 7.48, 35.25], [-12.42, 1.72, 35.24], [-11.26, 0.88, 33.17], [-13.56, 0.06, 33.17], [-10.16, 7.44, 31.1], [-12.44, 1.67, 31.18]], "largest_force_eV_per_A": 0.015}, "notes_on_the_results": {"warnings": ["The joined cell has rearranged, moving an atom of Mg in Mg₃Sb₂ by 1.4 Å, and another search could end elsewhere."]}, "run_times": ["structure search with the learned potential PET-MAD and D3 (225 atoms): 242 s on 16 vCPUs (Intel Xeon).", "r²SCAN+rVV10 potentials and edges of a bulk crystal in our DFT code (5 atoms): 9 s on 16 vCPUs (AMD EPYC).", "HSE06 band edges of a bulk crystal in our DFT code (5 atoms): 8 s on 16 vCPUs (AMD EPYC).", "r²SCAN+rVV10 relaxation of a slab in our DFT code, 3 runs (105 to 225 atoms): 197 to 1,372 s each on 16 vCPUs (Intel Xeon).", "r²SCAN+rVV10 single point of a slab in our DFT code (225 atoms): 663 s on 60 vCPUs (Intel Xeon).", "r²SCAN+rVV10 single point of a slab in our DFT code, 2 runs (105 to 120 atoms): 348 to 475 s each on 16 vCPUs (Intel Xeon)."]}